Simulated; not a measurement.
{"formula": "La10Au3As8O10", "space_group": "I4/m", "property": "Bader charges", "method": {"name": "r²SCAN, with Bader's analysis of the density", "program": "our DFT code", "known_error": "In our tests on over 100 crystals, our DFT code's and VASP's mean charges of an element differed by 0.01 e in the median, and by about 0.3 e at most, in perchlorates, where our DFT code's match a calculation with all the electrons."}, "notes": ["Sites are numbered by element in the order of the structure's list, and are given only where an element's atoms differ by 0.05 e or more.", "A Bader charge is not an oxidation state: in a salt it's usually smaller, and in an alloy it also counts how the atoms share the space.", "Our own script averages the atoms' charges, and gives any maximum of the density on a bond between two like atoms of a non-metal or metalloid to those atoms.", "Electrons between the atoms, as in an electride, count as an atom's unless the density has a maximum there.", "The values leave out spin–orbit coupling."], "structure": {"cell": {"a": 9.33, "c": 15.075}, "sites": [["La", "4e", 0, 0, 0.3413], ["La", "16i", 0.0984, 0.2938, 0.1744], ["Au", "2a", 0, 0, 0], ["Au", "4c", 0, 0.5, 0], ["As", "8h", 0.1292, 0.7534, 0], ["As", "8h", 0.2602, 0.4024, 0], ["O", "4d", 0, 0.5, 0.25], ["O", "16i", 0.101, 0.8032, 0.2554]], "relaxed_in": "r²SCAN", "starting_structure": "a guess, made by putting other elements into another crystal's structure, and relaxing or resizing it with learned potentials"}, "values": {"mean_charges_e": {"La": 2.01, "Au": -0.49, "As": -0.62, "O": -1.37}, "charges_of_unlike_sites_e": {"As1": -0.56, "As2": -0.68}, "mean_basin_volumes_Å3": {"La": 20.4, "Au": 26.3, "As": 27.5, "O": 15.4}}, "ground_state": {"method": "r²SCAN", "program": "our DFT code", "energy_above_hull_meV_per_atom": 0, "magnetic_order": "none"}, "run_times": {"this_property": ["Our DFT code, r²SCAN single point with Bader charges (31 atoms, 144 k-points): 27 s on 16 vCPUs (AMD EPYC)."]}}